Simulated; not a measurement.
{"capacitor": "A film of tetragonal (P4₂/nmc) ZrO₂ (100), 8 cation planes thick, at the polar bulk's lattice, between Ta-ended TaN(111) electrodes", "model": "It's a periodic stack at 0 K, which starts as one domain with abrupt, coherent interfaces, though the search may move their outermost anions. One slab of the electrode joins the film's top to the next image's bottom, which shorts the capacitor. The cell's area is 80.0 Å², each plane has 6 of the film's cations, and the electrodes are strained onto it. Below, the bulk is a crystal that is held at the film's lattice in the plane, and relaxed across it. Unless a change is named, the film starts stoichiometric, with each face ending in half of a plane of O, one for each outermost cation. The face's indices are those of the fluorite's cube, and the fourfold axis lies in the plane, along the polar bulk's long axis. Polarisation is counted from the cubic fluorite's, with every O kept between its two planes of cations.", "method": "Plane-wave PAW DFT in VASP 6.6.1 at 520 eV, with 2 irreducible k-points, Gaussian smearing of 0.15 eV and no spin. For each face the learned potential PET-MAD proposed structures, from a basin-hopping search of the registry and the outermost atoms' places, at one orientation of the electrode. Where it found several low ones, they were ranked by three DFT steps each, in a film of 6 cation planes whose middle was held as in the bulk. The whole stack's atoms and its third cell vector were then relaxed in r²SCAN+rVV10, with PET-MAD proposing the steps. Every other method is a single point on that structure. A barrier is the distance from the Fermi level to the film's band edge, extrapolated to its outermost cations along the straight line of the electrostatic potential at its middle's atoms, whose slope is the field. In a polar (001) fluorite that line is fitted with a tail from each face, which falls to 31% a plane, so its field is the one that the middle would have without the faces' distortions. r²SCAN+rVV10's edges are those of a crystal that repeats the film's middle, on a Γ-centred mesh and without spin–orbit coupling. Each other method's edges are those, moved by its difference from r²SCAN+rVV10 in the bulk. r²SCAN+rVV10, PBEsol, LDA and RPBE, whose gaps are too small, are each self-consistent in the whole stack, as is TASK, whose gap is wider. The values with HSE06's edges keep r²SCAN+rVV10's potential and Fermi level in the stack. The polarisation is the Berry phase of the crystal that repeats the middle, and the displacement field adds the electrons' response to the film's field, by PBEsol's optical permittivity. A layer's offset is null where it lacks a fifth or more of the bulk's anions. A contact is a pair within 1.2 times the sum of its covalent radii, and isn't a bond where anions lie between two metals.", "known_errors": "These ideal interfaces miss our marks against measured ones, which are rough, oxidised and full of defects. Our 52 barriers with HSE06's edges are a mean of 0.6 eV (28%) off, counting three that we couldn't calculate as wholly wrong, and their changes between electrodes 0.47 eV (94%), with 71% of signs right. In GaN the Fermi level always came out too near the valence band, by up to 1.2 eV. In our own tests, HSE06 in the whole stack differed from its edges alone by a mean of 0.15 eV, and by up to 0.7 (25%). An electrode twice as thick moved two stacks' barriers by up to 0.07 eV (3%), and Quantum ESPRESSO matched VASP's PBEsol barriers to a mean of 0.01 eV (under 1%). These energies have no measured values to be checked against. Faces of nearly the same energy can have very different barriers, and the search can miss a lower one. Between HfO₂, Hf₀.₅Zr₀.₅O₂ and ZrO₂ on one electrode, beyond the usual shift between those films, 30% of the barriers differed by over 0.25 eV (14% of their mean), and the worst by 2.5 eV, which can reverse the change on switching. So such a difference may come from the face that was found, and not from the film or electrode.", "numerical_checks": "The relaxation took 18 DFT points, and left a largest force of 0.014 eV/Å. A single point with spin kept some moments, but changed the energy by under 0.005 eV a cell, which is too little to tell whether the stack is magnetic. A finer k-mesh moves PBEsol's barriers by up to 0.006 eV (0.1% of its gap), and the voltage across the film from 0.183 to 0.176 V (by 4%).", "doubts": ["Some of these results are doubtful; see the notes after them."], "the_film's_bulk": {"lattice": "held at the film's in the plane", "atoms_in_its_cell": 12, "that_cell's_r²SCAN+rVV10_edges_A": [5.269, 5.059, 5.077], "angles_deg": [90.0, 90.0, 90.0], "gaps_eV": {"r²SCAN+rVV10": 4.65, "PBEsol": 4.06, "LDA": 4.02, "RPBE": 4.16, "TASK": 5.35, "HSE06": 5.77}, "the_polar_phase's_r²SCAN+rVV10_polarisation_across_the_film_uC_per_cm2": 54.3, "its_PBEsol_optical_permittivity": 5.43}, "the_electrodes": {"crystal": "rock-salt TaN", "face": "Ta-ended TaN(111)", "r²SCAN+rVV10_bulk_a_b_c_A": [4.387, 4.387, 4.387], "principal_strains_to_fit_the_film_percent": [-1.9, -2.2], "atomic_planes": 7, "atoms_in_its_first_plane": {"Ta": 10}}, "against_the_polar_film": {"about": "Both capacitors have the same atoms and the polar bulk's lattice in the plane, and each has its own lowest interfaces.", "this_film": "It stays tetragonal.", "the_polar_film": "It stays polar, with 114% of the bulk's polarisation across its middle.", "energy_over_the_polar_capacitor_meV_per_formula_unit": {"r²SCAN+rVV10": 0.0, "PBEsol": 5.0, "LDA": -4.0, "RPBE": 23.0, "the_methods_agree_in_sign": "no", "PBEsol_on_a_finer_k-mesh": 4.0}, "the_same_for_the_bulk_crystals_in_that_plane_meV_per_formula_unit": {"r²SCAN+rVV10": 33.0, "PBEsol": 36.0, "LDA": 33.0, "RPBE": 43.0}, "what_the_two_interfaces_and_the_field_add_to_that_difference_J_per_m2": {"r²SCAN+rVV10": -0.32, "PBEsol": -0.3, "LDA": -0.36, "RPBE": -0.19}}, "the_film": {"outcome": "It stays tetragonal.", "between_the_outermost_cation_planes_A": 17.59, "barriers_at_the_bottom_and_top_eV": {"HSE06's edges on r²SCAN+rVV10's line-up": {"for_electrons": [0.84, 1.04], "for_holes": [4.92, 4.72]}, "r²SCAN+rVV10": {"for_electrons": [0.41, 0.62], "for_holes": [4.23, 4.02]}, "PBEsol": {"for_electrons": [0.26, 0.44], "for_holes": [3.79, 3.6]}, "LDA": {"for_electrons": [0.23, 0.41], "for_holes": [3.78, 3.6]}, "RPBE": {"for_electrons": [0.29, 0.48], "for_holes": [3.85, 3.66]}, "TASK": {"for_electrons": [0.58, 0.82], "for_holes": [4.76, 4.52]}, "PBEsol_on_a_finer_k-mesh": {"for_electrons": [0.27, 0.44], "for_holes": [3.78, 3.6]}}, "upward_field_in_the_film_MV_per_cm": {"r²SCAN+rVV10": 1.2, "PBEsol": 1.0, "LDA": 1.0, "RPBE": 1.1, "TASK": 1.4}, "r²SCAN+rVV10_in_the_middle": {"upward_polarisation_of_its_structure_at_no_field_uC_per_cm2": 7.2, "upward_displacement_field_uC_per_cm2": 7.7, "strain_across_the_film_percent": 0.1}, "r²SCAN+rVV10_cation_planes_from_the_bottom": {"height_A": [0.0, 2.43, 4.98, 7.52, 10.06, 12.6, 15.15, 17.59], "cations'_offset_above_their_layer's_anions_A": [null, 0.02, 0.03, 0.03, 0.03, 0.04, 0.04, null], "that_offset_in_the_bulk_A": [0.0, 0.0, 0.0, 0.0, 0.0, 0.0, 0.0, 0.0], "states_at_the_Fermi_level_per_eV_and_cation": [0.27, 0.028, 0.0023, 0.00026, 0.00017, 0.0014, 0.016, 0.18], "cations'_mean_Bader_charge_e": [2.16, 2.67, 2.68, 2.68, 2.68, 2.68, 2.67, 2.26]}, "r²SCAN+rVV10_interfaces": {"bottom": {"outermost_cations_to_the_electrode's_first_plane_A": 2.7, "that_plane's_buckling_A": 0.15, "outermost_non-metals'_heights_beyond_those_cations_A": {"O": [1.34, 1.35, 1.38, 1.39, 1.48, 1.54]}, "contacts_from_the_film_to_the_electrode": [{"pair": "O–Ta", "per_nm2": 22.5, "shortest_and_mean_A": [2.07, 2.19]}, {"pair": "Zr–Ta", "per_nm2": 26.3, "shortest_and_mean_A": [2.9, 3.38]}], "Bader_charge_of_the_electrode's_nearer_half_e_per_nm2": 4.46, "outermost_non-metals'_mean_Bader_charges_e": {"O": -1.36}, "search": "PET-MAD relaxed 192 structures, and DFT tried 4. In J/m² over the chosen one they had 0.09, 0.00, 0.16, 0.13 in r²SCAN+rVV10, roughly, and -0.05, 0.00, 0.13, 0.18 on PET-MAD."}, "top": {"outermost_cations_to_the_electrode's_first_plane_A": 2.69, "that_plane's_buckling_A": 0.34, "outermost_non-metals'_heights_beyond_those_cations_A": {"O": [0.62, 1.01, 1.3, 1.31, 1.36, 1.5]}, "contacts_from_the_film_to_the_electrode": [{"pair": "O–Ta", "per_nm2": 18.8, "shortest_and_mean_A": [1.91, 2.19]}, {"pair": "Zr–N", "per_nm2": 1.3, "shortest_and_mean_A": [2.08, 2.08]}, {"pair": "Zr–Ta", "per_nm2": 26.3, "shortest_and_mean_A": [2.92, 3.37]}], "Bader_charge_of_the_electrode's_nearer_half_e_per_nm2": 3.18, "outermost_non-metals'_mean_Bader_charges_e": {"O": -1.34}, "search": "PET-MAD relaxed 192 structures, and DFT tried 4. In J/m² over the chosen one they had 0.05, 0.08, 0.12, 0.00 in r²SCAN+rVV10, roughly, and -0.14, -0.10, -0.07, 0.00 on PET-MAD."}}, "r²SCAN+rVV10_structure": {"formula": "O96Zr48Ta40N30", "cell_A": [[5.269, 0.0, 0.0], [0.0, 15.177, 0.0], [0.725, -6.122, 30.972]], "only_these_atoms_are_printed": "those from 0.7 Å inside the outermost cations' planes to 3.7 Å outside", "atoms_x_y_z_A": "Ta 3.52 5.29 -2.76; Ta 3.49 11.32 -2.76; Ta 3.62 2.28 -2.75; Ta 3.59 8.27 -2.73; Ta 0.85 9.79 -2.73; Ta 0.94 3.75 -2.72; Ta 0.91 6.83 -2.67; Ta 0.92 0.77 -2.64; Ta 0.87 12.87 -2.63; Ta 3.58 14.38 -2.62; O 4.35 9.88 -1.54; O 4.40 3.86 -1.48; O 4.39 12.70 -1.39; O 1.68 11.24 -1.38; O 4.42 6.67 -1.35; O 1.70 5.33 -1.34; Zr 2.66 12.77 -0.09; Zr 2.50 2.30 -0.06; Zr 5.23 15.15 -0.03; Zr 2.72 7.50 -0.03; Zr 5.24 5.04 0.06; Zr 0.27 10.04 0.16; Zr 0.13 7.49 17.44; Zr 2.71 10.18 17.51; Zr 2.63 15.05 17.58; Zr 0.10 12.62 17.61; Zr 5.05 2.30 17.70; Zr 2.60 4.93 17.71; O 0.77 14.44 18.21; O 2.01 12.14 18.60; O 4.31 11.04 18.89; O 1.69 6.75 18.90; O 4.36 5.45 18.95; O 4.31 8.22 19.09; N 1.73 9.61 19.25; Ta 0.70 14.52 20.12; Ta 3.40 12.72 20.12; Ta 3.45 0.81 20.22; Ta 0.82 5.24 20.22; Ta 3.52 3.79 20.24; Ta 0.84 11.24 20.24; Ta 3.46 6.74 20.35; Ta 3.53 9.71 20.43; Ta 0.83 2.26 20.45; Ta 0.83 8.19 20.45; N 1.63 12.91 21.27"}}, "notes_on_the_results": {"doubts": ["In this stack, the bottom electrode's plane 1, counted from the film, slid over the next by 1.7 Å, out of its crystal's stacking.", "In this stack, the top electrode's plane 2, counted from the film, rearranged, with atoms 0.7 Å (rms) from its crystal's sites.", "In this stack, in PBEsol, LDA and RPBE a band edge at a face is within 0.3 eV of the Fermi level or past it, which may pin those methods there.", "In the capacitor that it's compared with, the bottom electrode's plane 1, counted from the film, slid over the next by 1.7 Å, out of its crystal's stacking."]}, "run_times": ["r²SCAN+rVV10 relaxation of the film's bulk crystal in VASP, 2 runs (12 atoms): 286 to 608 s each on 32 vCPUs (AMD EPYC).", "r²SCAN+rVV10, PBEsol, LDA, RPBE, TASK band edges of the film's bulk crystal in VASP, 2 runs (12 atoms): 91 to 92 s each on 32 vCPUs (AMD EPYC).", "HSE06 band edges of the film's bulk crystal in VASP, 2 runs (12 atoms): 2,387 to 3,294 s each on 32 vCPUs (AMD EPYC).", "r²SCAN+rVV10 Berry phases and PBEsol optical permittivity of the film's bulk crystal in VASP (12 atoms): 736 s on 32 vCPUs (AMD EPYC).", "r²SCAN+rVV10 relaxation of an electrode's bulk crystal in VASP (8 atoms): 528 s on 16 vCPUs (AMD EPYC).", "search for an interface's structure with the learned potential PET-MAD, 4 runs (142 atoms): 528 to 901 s each on 32 vCPUs (AMD EPYC, Intel Xeon).", "first relaxation of a capacitor with the learned potential PET-MAD, 16 runs (178 to 214 atoms): 19 to 36 s each on 8 vCPUs (AMD EPYC, Intel Xeon).", "r²SCAN+rVV10 relaxation of a capacitor in VASP, with steps from PET-MAD, 18 runs (178 to 214 atoms): 2,200 to 9,669 s each on 32 vCPUs (AMD EPYC, Intel Xeon).", "r²SCAN+rVV10 single point of a capacitor in VASP, with Bader charges by critic2, 2 runs (214 atoms): 1,169 to 1,446 s each on 32 vCPUs (Intel Xeon).", "PBEsol, LDA, RPBE single points of a capacitor in VASP, 2 runs (214 atoms): 1,915 to 1,985 s each on 32 vCPUs (AMD EPYC).", "PBEsol single point of a capacitor in VASP, 2 runs (214 atoms): 1,739 to 2,015 s each on 32 vCPUs (AMD EPYC).", "r²SCAN+rVV10 single point of a capacitor with spin in VASP, 2 runs (214 atoms): 3,372 to 4,505 s each on 32 vCPUs (Intel Xeon).", "TASK single point of a capacitor in VASP, 2 runs (214 atoms): 1,736 to 2,117 s each on 32 vCPUs (AMD EPYC).", "r²SCAN+rVV10 band edges and Berry phase of a crystal that repeats the film's middle in VASP, 2 runs (12 atoms): 78 to 108 s each on 32 vCPUs (AMD EPYC, Intel Xeon)."]}